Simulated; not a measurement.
{"material": "Pm-3m LaZn(110) on R3c Ag₃AsSe₃(11-20)", "family": "metals on semiconductors and insulators", "design": {"substrate": "Ag3AsSe3", "film": "LaZn", "fit": 1}, "method": "One abrupt interface between two stoichiometric slabs in vacuum, at 0 K, with the film strained to the substrate. Each crystal was relaxed beforehand in r²SCAN+rVV10 in VASP. The learned potential PET-MAD ranked its faces and endings, and with D3 chose the arrangement, and but for a ferromagnet set the film's thinning and inner displacements and each slab's far face, which DFT holds as they are. r²SCAN+rVV10 in our DFT code (PAW, 480 eV, dipole correction) relaxed up to 6 Å on each side of the interface, and the same atoms of each slab alone, for up to three pairs of endings. The values are those of the pair with the highest work of separation less what its two cuts cost in the potential. Band edges are those of the unstrained bulk crystals in HSE06, plus any spin–orbit shift from r²SCAN in VASP, lined up by the atoms' potentials in each slab's middle, and followed to the interface along any field there.", "check_against_measurements": {"summary": "The barriers were compared with published measurements on 249 pairs, whatever face was measured and with a pair's two barriers related by its measured gap, and were 0.45 eV off for electrons and 0.53 for holes (root mean square), with the largest misses on wide gaps. Their differences between two substrates under one metal beat predicting none, though for electrons only narrowly without the gaps of over 5 eV, but those between two metals on one substrate didn't: they were 0.44 eV off against 0.38, though 70% of those measured at 0.2 eV or more had the right sign. The works were compared with those of 62 pairs, mostly from liquid drops on ceramics or glass and then raised by 28% (the median by which the solid metals' calculated surface energies exceed their liquids' measured surface tensions), and were 0.76 J/m² too high on average, most of all on nitrides, SiC and diamond, and their differences were worse than predicting none (1.04 against 0.54 J/m²). The dipole is unchecked. Where two metals' barriers were calculated to differ by 0.65 eV or more, the measured difference was typically a third of that, so a ranking of metals is the calculation's, and may not hold in real contacts. The 25 electron barriers that were calculated at 0.6 eV or less, with 1.5 eV or more for holes, were 0.5 eV too low on average. About a fifth of the library was added after this comparison: most of its magnets, ordered alloys and semimetals, every crystal of over 24 atoms, and those with Pr, Nd or a noble gas. Eleven electron barriers with those metals, seven of them Cr's, were then 0.77 eV off, or 0.43 without Cr on BN, which was 2.2 eV too low. Three more were stopped unfinished.", "properties": {"electron barrier": {"bar": "missed, with an error in a change of substrate of 0.63 eV, against a bar of 0.40 and 1.31 for predicting no change", "least_change_taken_as_resolved": "0.65 eV"}, "hole barrier": {"bar": "missed, with an error in a change of substrate of 0.80 eV, against a bar of 0.40 and 1.71 for predicting no change", "least_change_taken_as_resolved": "0.8 eV"}}, "failed": {"a barrier's change between two metals on one substrate": "an error of 0.44 eV, against a bar of 0.40 and 0.38 for predicting no change", "work of separation": "an error in a change of 1.04 J/m², against a bar of 0.45 and 0.54 for predicting no change"}}, "known_limit": "Against measurements of liquid metals on crystals with a gap, this method's works of separation did worse than predicting no change. They are those of ideal, clean faces, and can be many times the measured ones, above all on diamond, SiC and nitrides.", "warnings": ["Nothing tests whether the two crystals would react, or whether this interface could be grown. Other faces, endings or oxygen contents can give very different values."], "caution": "Some of these results are doubtful; see the notes after them.", "substrate": {"formula": "Ag3AsSe3", "space_group": "R3c", "lattice_lengths_A": [11.353, 11.353, 8.671], "face": "(11-20)", "cells_in_the_ending": 1, "outer_planes_before_relaxing": "Ag, AgSe₂ at 0.6 Å, Ag at 1.3 Å, As₂Se at 2.4 Å", "hse06_gap_eV": 1.35, "spin_orbit_coupling_included": true, "bare_ionisation_energy_eV": 5.14, "bare_electron_affinity_eV": 3.79}, "film": {"formula": "LaZn", "space_group": "Pm-3m", "lattice_lengths_A": [3.736, 3.736, 3.736], "face": "(110)", "cells_in_the_ending": 1, "outer_planes_before_relaxing": "LaZn, LaZn at 2.6 Å", "bare_work_function_eV": 3.18}, "fit": "6 cells of LaZn(110) on 2 of Ag₃AsSe₃(11-20), with [001] along [1-10-1], in 113.7 Å² and 172 atoms; the film is strained by +0.2% and −4.2% in the plane and +2.6% along its normal", "values": {"electron_barrier_eV": 0.63, "hole_barrier_eV": 0.72, "work_of_separation_J_per_m2": 1.99, "shortest_distance_across_A": 2.53, "interface_dipole_eV": -1.25}, "standard_errors": {}, "definitions": {"electron_barrier_eV": "The substrate's conduction edge less the Fermi level.", "hole_barrier_eV": "The Fermi level less the substrate's valence edge.", "work_of_separation_J_per_m2": "The energy to part the interface into two relaxed slabs, with the film still strained.", "shortest_distance_across_A": "The shortest distance between an atom of the substrate and one of the film.", "interface_dipole_eV": "How far joining raises the film's levels against the substrate's, from where a common vacuum level puts them."}, "search": ["the learned potential PET-MAD, with D3's dispersion, relaxed 32 placings, and has a work of separation of 1.95 J/m² for this one", "Ag₃AsSe₃ ends, before relaxing and in one cell of its face, in Ag, AgSe₂ at 0.6 Å, Ag at 1.3 Å, As₂Se at 2.4 Å", "LaZn ends, before relaxing and in one cell of its face, in LaZn, LaZn at 2.6 Å"], "other_endings": [], "bonding": "shortest distance across 2.53 Å (Zn–Se, the film's atom first); contacts within 1.17 times their covalent radii and 0.7 Å of both atoms' shortest: Zn–Se 2.6 per nm² at 2.53–2.56 Å, Zn–Ag 4.4 per nm² at 2.53–2.76 Å, La–Se 11.4 per nm² at 2.81–3.44 Å, La–Ag 7.0 per nm² at 3.09–3.50 Å, La–As 1.8 per nm² at 3.17–3.61 Å", "structure": {"cell_A": [[7.164, 0.0, 0.0], [-0.167, 15.867, 0.0], [0.0, 0.0, 48.0]], "symbols": "Ag Ag Se Se Ag Se As As Se Ag Se Se Ag Ag Ag Ag Se Se Ag Se As As Se Ag Se Se Ag Ag Ag Ag Se Se Ag Se As As Se Ag Se Se Ag Ag Ag Ag Se Se Ag Se As As Se Ag Se Se Ag Ag Ag Ag Se Se Ag Se As As Se Ag Se Se Ag Ag Ag Ag Se Se Ag Se As As Se Ag Se Se Ag Ag Ag Ag Se Se Ag Se As As Se Ag Se Se Ag Ag Ag Ag Se Se Ag Se As As Se Ag Se Se Ag Ag La Zn La Zn La Zn La Zn La Zn La Zn La Zn La Zn La Zn La Zn La Zn La Zn La Zn La Zn La Zn La Zn La Zn La Zn La Zn La Zn La Zn La Zn La Zn La Zn La Zn La Zn La Zn La Zn La Zn La Zn", "substrate_atoms": 112, "positions_from_the_learned_potential_A": [[4.04, 6.66, 7.59], [0.71, 1.5, 7.91], [4.01, 4.01, 7.48], [2.59, 0.18, 6.9], [1.89, 3.82, 8.97], [1.61, 6.75, 8.83], [5.47, 4.71, 9.22], [3.81, 0.77, 8.9], [6.84, 2.76, 9.8], [3.54, 7.65, 10.34], [3.93, 4.34, 11.07], [2.56, 0.07, 10.92], [1.26, 5.85, 11.26], [1.86, 2.37, 11.86], [5.14, 2.39, 12.38], [5.19, 5.53, 12.9], [6.27, 0.18, 12.97], [0.56, 4.27, 13.16], [0.16, 7.74, 13.7], [3.59, 2.94, 14.7], [0.41, 0.92, 14.89], [2.16, 4.89, 14.89], [5.34, 6.9, 15.07], [5.58, 3.78, 16.07], [5.97, 0.31, 16.61], [0.85, 4.14, 16.8], [3.44, 1.56, 16.87], [6.89, 6.36, 17.39], [3.31, 6.36, 18.06], [7.02, 1.56, 18.58], [4.44, 4.14, 18.65], [2.39, 0.31, 18.83], [1.99, 3.78, 19.37], [1.76, 6.9, 20.37], [5.74, 4.89, 20.56], [3.99, 0.92, 20.56], [0.01, 2.94, 20.75], [3.74, 7.74, 21.75], [4.14, 4.27, 22.29], [2.69, 0.18, 22.48], [1.61, 5.53, 22.55], [1.56, 2.39, 23.07], [5.46, 2.58, 23.64], [4.43, 5.78, 24.36], [6.38, 0.3, 24.37], [1.01, 4.3, 24.76], [0.08, 7.0, 24.71], [3.93, 2.63, 26.23], [0.65, 0.99, 26.2], [2.9, 4.78, 26.31], [5.39, 7.06, 26.63], [6.1, 3.99, 26.19], [6.21, 0.52, 28.08], [7.0, 4.62, 28.57], [1.1, 2.07, 29.49], [6.89, 8.69, 27.99], [0.38, 14.6, 7.59], [4.21, 9.44, 7.91], [0.35, 11.94, 7.48], [6.09, 8.12, 6.9], [5.39, 11.75, 8.97], [5.11, 14.68, 8.83], [1.8, 12.65, 9.22], [0.14, 8.71, 8.9], [3.18, 10.69, 9.8], [-0.12, 15.59, 10.34], [0.26, 12.27, 11.07], [6.06, 8.0, 10.92], [4.76, 13.78, 11.26], [5.36, 10.3, 11.86], [1.47, 10.32, 12.38], [1.52, 13.46, 12.9], [2.6, 8.11, 12.97], [4.06, 12.21, 13.16], [3.66, 15.68, 13.7], [-0.07, 10.87, 14.7], [3.91, 8.86, 14.89], [5.65, 12.82, 14.89], [1.68, 14.84, 15.07], [1.91, 11.71, 16.07], [2.31, 8.24, 16.61], [4.35, 12.08, 16.8], [6.94, 9.49, 16.87], [3.22, 14.29, 17.39], [6.8, 14.29, 18.06], [3.35, 9.49, 18.58], [0.77, 12.08, 18.65], [5.89, 8.24, 18.83], [5.49, 11.71, 19.37], [5.26, 14.84, 20.37], [2.07, 12.82, 20.56], [0.32, 8.86, 20.56], [3.51, 10.87, 20.75], [0.08, 15.68, 21.75], [0.47, 12.21, 22.29], [6.19, 8.11, 22.48], [5.1, 13.46, 22.55], [5.05, 10.32, 23.07], [1.73, 10.19, 23.3], [0.42, 13.67, 24.38], [2.54, 8.07, 24.47], [4.06, 12.29, 24.62], [3.83, 15.11, 24.63], [6.8, 10.49, 25.9], [3.78, 8.86, 26.4], [5.91, 12.75, 26.21], [1.85, 14.84, 26.41], [1.97, 11.49, 25.85], [2.33, 7.93, 28.26], [2.64, 11.88, 28.51], [6.86, 11.47, 28.48], [3.19, 0.78, 27.98], [4.52, 14.77, 41.1], [6.35, 12.13, 40.93], [4.55, 12.15, 38.33], [6.32, 14.8, 38.52], [4.52, 14.79, 35.72], [6.34, 12.15, 35.72], [4.56, 12.5, 33.2], [6.5, 14.7, 32.08], [4.64, 13.94, 29.19], [6.51, 12.04, 30.92], [4.58, 9.49, 41.1], [6.4, 6.84, 40.93], [4.61, 6.86, 38.33], [6.37, 9.51, 38.52], [4.58, 9.5, 35.72], [6.4, 6.86, 35.72], [4.83, 6.84, 32.78], [6.02, 9.82, 32.84], [4.44, 9.77, 29.76], [6.01, 6.9, 29.91], [4.64, 4.2, 41.1], [6.46, 1.55, 40.93], [4.66, 1.57, 38.33], [6.43, 4.22, 38.52], [4.64, 4.21, 35.72], [6.45, 1.57, 35.72], [4.68, 1.16, 33.19], [6.11, 3.94, 33.09], [4.4, 3.49, 29.19], [6.07, 1.01, 30.63], [0.94, 14.77, 41.1], [2.76, 12.13, 40.93], [0.97, 12.15, 38.33], [2.74, 14.8, 38.52], [0.94, 14.79, 35.72], [2.76, 12.15, 35.72], [0.94, 12.4, 33.39], [2.58, 14.69, 32.12], [1.01, 14.49, 29.44], [2.54, 12.08, 31.02], [1.0, 9.49, 41.1], [2.82, 6.84, 40.93], [1.03, 6.86, 38.33], [2.79, 9.51, 38.52], [1.0, 9.5, 35.72], [2.82, 6.86, 35.72], [1.2, 6.99, 33.19], [3.2, 9.74, 32.83], [1.0, 9.27, 30.73], [3.36, 6.71, 30.28], [1.05, 4.2, 41.1], [2.88, 1.55, 40.93], [1.08, 1.57, 38.33], [2.85, 4.22, 38.52], [1.05, 4.21, 35.72], [2.87, 1.57, 35.72], [1.14, 1.39, 32.9], [3.36, 4.0, 32.96], [1.06, 4.72, 31.11], [3.29, 0.83, 30.53]], "relaxed_positions_A": [[4.04, 6.66, 7.59], [0.71, 1.5, 7.91], [4.01, 4.01, 7.48], [2.59, 0.18, 6.9], [1.89, 3.82, 8.97], [1.61, 6.75, 8.83], [5.47, 4.71, 9.22], [3.81, 0.77, 8.9], [6.84, 2.76, 9.8], [3.54, 7.65, 10.34], [3.93, 4.34, 11.07], [2.56, 0.07, 10.92], [1.26, 5.85, 11.26], [1.86, 2.37, 11.86], [5.14, 2.39, 12.38], [5.19, 5.53, 12.9], [6.27, 0.18, 12.97], [0.56, 4.27, 13.16], [0.16, 7.74, 13.7], [3.59, 2.94, 14.7], [0.41, 0.92, 14.89], [2.16, 4.89, 14.89], [5.34, 6.9, 15.07], [5.58, 3.78, 16.07], [5.97, 0.31, 16.61], [0.85, 4.14, 16.8], [3.44, 1.56, 16.87], [6.89, 6.36, 17.39], [3.31, 6.36, 18.06], [7.02, 1.56, 18.58], [4.44, 4.14, 18.65], [2.39, 0.31, 18.83], [1.99, 3.78, 19.37], [1.76, 6.9, 20.37], [5.74, 4.89, 20.56], [3.99, 0.92, 20.56], [0.01, 2.94, 20.75], [3.74, 7.74, 21.75], [4.14, 4.27, 22.29], [2.69, 0.18, 22.48], [1.61, 5.53, 22.55], [1.56, 2.39, 23.07], [5.27, 2.53, 23.8], [4.56, 5.7, 24.37], [6.49, 0.32, 24.37], [0.94, 4.3, 24.71], [0.1, 7.02, 24.71], [3.85, 2.77, 26.33], [0.76, 1.04, 26.29], [2.8, 4.92, 26.2], [5.4, 6.97, 26.59], [6.17, 3.82, 26.29], [6.07, 0.6, 28.06], [7.09, 4.61, 28.63], [0.96, 2.04, 29.58], [6.82, 8.65, 28.06], [0.38, 14.6, 7.59], [4.21, 9.44, 7.91], [0.35, 11.94, 7.48], [6.09, 8.12, 6.9], [5.39, 11.75, 8.97], [5.11, 14.68, 8.83], [1.8, 12.65, 9.22], [0.14, 8.71, 8.9], [3.18, 10.69, 9.8], [-0.12, 15.59, 10.34], [0.26, 12.27, 11.07], [6.06, 8.0, 10.92], [4.76, 13.78, 11.26], [5.36, 10.3, 11.86], [1.47, 10.32, 12.38], [1.52, 13.46, 12.9], [2.6, 8.11, 12.97], [4.06, 12.21, 13.16], [3.66, 15.68, 13.7], [-0.07, 10.87, 14.7], [3.91, 8.86, 14.89], [5.65, 12.82, 14.89], [1.68, 14.84, 15.07], [1.91, 11.71, 16.07], [2.31, 8.24, 16.61], [4.35, 12.08, 16.8], [6.94, 9.49, 16.87], [3.22, 14.29, 17.39], [6.8, 14.29, 18.06], [3.35, 9.49, 18.58], [0.77, 12.08, 18.65], [5.89, 8.24, 18.83], [5.49, 11.71, 19.37], [5.26, 14.84, 20.37], [2.07, 12.82, 20.56], [0.32, 8.86, 20.56], [3.51, 10.87, 20.75], [0.08, 15.68, 21.75], [0.47, 12.21, 22.29], [6.19, 8.11, 22.48], [5.1, 13.46, 22.55], [5.05, 10.32, 23.07], [1.39, 10.17, 23.56], [0.54, 13.73, 24.34], [2.59, 8.08, 24.42], [4.07, 12.26, 24.56], [3.92, 15.18, 24.65], [6.85, 10.44, 25.91], [3.8, 8.78, 26.45], [5.96, 12.74, 26.08], [1.97, 14.83, 26.43], [2.01, 11.59, 25.95], [2.35, 7.89, 28.28], [2.37, 11.73, 28.66], [6.71, 11.47, 28.48], [3.07, 0.94, 28.1], [4.58, 14.9, 41.24], [6.4, 12.25, 41.08], [4.61, 12.27, 38.47], [6.38, 14.92, 38.66], [4.58, 14.91, 35.87], [6.4, 12.27, 35.87], [4.6, 12.71, 33.35], [6.68, 14.69, 32.11], [4.45, 13.89, 28.62], [5.99, 12.28, 30.83], [4.64, 9.61, 41.24], [6.46, 6.96, 41.08], [4.66, 6.98, 38.47], [6.43, 9.63, 38.66], [4.64, 9.63, 35.87], [6.45, 6.98, 35.87], [4.7, 6.86, 32.89], [5.92, 9.87, 32.84], [4.43, 9.71, 29.88], [6.16, 7.02, 30.12], [4.69, 4.32, 41.24], [6.51, 1.67, 41.08], [4.72, 1.69, 38.47], [6.49, 4.34, 38.66], [4.69, 4.34, 35.87], [6.51, 1.69, 35.87], [4.71, 1.17, 33.25], [6.12, 4.01, 33.19], [4.54, 3.47, 29.37], [5.95, 0.75, 30.61], [1.0, 14.9, 41.24], [2.82, 12.25, 41.08], [1.03, 12.27, 38.47], [2.79, 14.92, 38.66], [1.0, 14.91, 35.87], [2.82, 12.27, 35.87], [0.95, 12.16, 33.29], [2.35, 14.69, 32.11], [0.87, 14.43, 29.36], [3.13, 12.35, 30.99], [1.05, 9.61, 41.24], [2.88, 6.96, 41.08], [1.08, 6.98, 38.47], [2.85, 9.63, 38.66], [1.05, 9.63, 35.87], [2.87, 6.98, 35.87], [1.03, 7.49, 33.07], [3.26, 9.88, 32.95], [1.04, 9.58, 30.65], [3.44, 6.67, 30.25], [1.11, 4.32, 41.24], [2.93, 1.67, 41.08], [1.14, 1.69, 38.47], [2.91, 4.34, 38.66], [1.11, 4.34, 35.87], [2.93, 1.69, 35.87], [1.09, 1.48, 32.92], [3.45, 3.95, 33.06], [1.13, 4.71, 31.17], [3.19, 0.78, 30.62]], "largest_force_eV_per_A": 0.072}, "notes_on_the_results": {"warnings": ["The interface has rearranged, moving an atom of Ag in Ag₃AsSe₃ by 2.9 Å and an atom of La in LaZn by 2.1 Å. The work includes that, and another search could end elsewhere."]}, "run_times": ["structure search with the learned potential PET-MAD and D3 (172 atoms): 445 s on 16 vCPUs (AMD EPYC).", "r²SCAN+rVV10 potentials and edges of a bulk crystal in our DFT code (14 atoms): 8 s on 16 vCPUs (AMD EPYC).", "HSE06 band edges of a bulk crystal in our DFT code (14 atoms): 40 s on 16 vCPUs (AMD EPYC).", "r²SCAN+rVV10 relaxation of a slab in our DFT code, 2 runs (112 to 172 atoms): 179 to 1,809 s each on 16 vCPUs (Intel Xeon).", "r²SCAN+rVV10 single point of a slab in our DFT code (172 atoms): 411 s on 60 vCPUs (AMD EPYC).", "r²SCAN+rVV10 single point of a slab in our DFT code (112 atoms): 164 s on 16 vCPUs (AMD EPYC).", "r²SCAN+rVV10 relaxation of a slab in our DFT code (60 atoms): 693 s on 16 vCPUs (Intel Xeon).", "r²SCAN+rVV10 single point of a slab in our DFT code (60 atoms): 214 s on 16 vCPUs (AMD EPYC)."]}